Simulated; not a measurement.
{"formula": "Ra2GdOsO6", "space_group": "Fm-3m", "property": "Bader charges", "method": {"name": "r²SCAN, with Bader's analysis of the density", "program": "our DFT code", "known_error": "In our tests on over 100 crystals, our DFT code's and VASP's mean charges of an element differed by 0.01 e in the median, and by about 0.3 e at most, in perchlorates, where our DFT code's match a calculation with all the electrons."}, "notes": ["A Bader charge is not an oxidation state: in a salt it's usually smaller, and in an alloy it also counts how the atoms share the space.", "Our own script averages the atoms' charges, and gives any maximum of the density on a bond between two like atoms of a non-metal or metalloid to those atoms.", "The values leave out spin–orbit coupling.", "The remaining notes are on the crystal's structure and ground state.", "Nearly all the compounds of Ra from which the hull is built are copies of like elements' compounds, so a missing competing phase is likelier than usual.", "The magnetic orders were compared without spin–orbit coupling, which is strong on Os, and can change which is lowest.", "r²SCAN can choose the wrong magnetic order, or give one to a crystal that really has none."], "caution": "The crystal's structure or ground state is in some doubt; see the notes after the results.", "values": {"mean_charges_e": {"Ra": 1.61, "Gd": 2.1, "Os": 2.32, "O": -1.28}, "mean_basin_volumes_Å3": {"Ra": 25.3, "Gd": 13.9, "Os": 10.7, "O": 13.2}}, "structure": {"cell": {"a": 8.517}, "sites": [["Ra", "8c", 0.25, 0.25, 0.25], ["Gd", "4a", 0, 0, 0], ["Os", "4b", 0.5, 0.5, 0.5], ["O", "24e", 0.2678, 0, 0]], "relaxed_in": "r²SCAN", "starting_structure": "a guess, made by putting other elements into another crystal's structure, with its cell estimated from like compounds, by learned potentials and a fit to DFT's volumes"}, "ground_state": {"method": "r²SCAN", "program": "our DFT code", "energy_above_hull_meV_per_atom": 0, "magnetic_order": "antiferromagnetic"}, "notes_on_the_results": {"notes": ["The remaining notes are on the crystal's structure and ground state.", "Without a U, the gap in r²SCAN of a compound with moments on an open d shell can be several times too narrow."]}, "run_times": {"this_property": ["Our DFT code, r²SCAN single point with Bader charges (20 atoms, 108 k-points, spin-polarised): 1.9 min on 4 vCPUs (Intel Xeon)."]}}